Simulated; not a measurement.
{"series": "Adsorption of the compounds MH4 on hydroxylated α-Al₂O₃(0001), with 15.3 bridging OH per nm²", "what_changes": "the central atom M", "about": "These values are gathered from the members' own records, and the series may have further members that aren't given here. A pair of members is compared in the methods that have both. The methods disagree on it if two put it in opposite orders, each by more than any stated margin, and it's otherwise too close to tell if one is within that margin. Signs are counted likewise. A percentage is null where the mean size is within the margin. Agreement between methods doesn't show that they're right.", "quantities": [{"quantity": "adsorption energy, in eV", "methods_and_checks": ["Plane-wave PAW DFT, with one adsorbate in a periodic slab's cell. A learned potential proposed the poses, r²SCAN+rVV10 relaxed the best, and the other functionals took its lowest structure, which they relaxed again on metals and left as it was elsewhere, so another form may be lower in them. Each value is for the lowest structure found in which the adsorbate stays whole, counted from the clean slab and the free adsorbate, and is negative for binding. A member that reacted in every start, or in effect in its lowest structure, is missing. Reactions weren't searched for and no barrier was calculated, so a member with no remark on a lower product may be only metastable too. Members can also differ in their cell, as each one's coverage shows, and unlike surfaces in their slab's thickness and in how fully they're ended."], "members": [{"member": "CH4", "note": "0.7 per nm²; no bond to the surface; its class is unchecked against measurements", "r²SCAN+rVV10": -0.17, "rev-vdW-DF2": -0.15, "RPBE-D3": -0.2, "HSE06-D3": -0.19, "ωB97M-V": -0.18}, {"member": "SiH4", "note": "0.7 per nm²; no bond to the surface; its class is unchecked against measurements", "r²SCAN+rVV10": -0.3, "rev-vdW-DF2": -0.28, "RPBE-D3": -0.33, "HSE06-D3": -0.37, "ωB97M-V": -0.34}, {"member": "GeH4", "note": "0.7 per nm²; no bond to the surface; its class is unchecked against measurements", "r²SCAN+rVV10": -0.28, "rev-vdW-DF2": -0.25, "RPBE-D3": -0.32, "HSE06-D3": -0.36, "ωB97M-V": -0.32}, {"member": "SnH4", "note": "0.7 per nm²; no bond to the surface; its class is unchecked against measurements", "r²SCAN+rVV10": -0.39, "rev-vdW-DF2": -0.34, "RPBE-D3": -0.4, "HSE06-D3": -0.49, "ωB97M-V": -0.43}], "agreement": {"margin": 0.05, "all methods": {"on_each_member's_sign": {"agree": 4, "disagree": 0}, "on_each_pair's_order": {"agree": 5, "disagree": 0, "too_close_to_tell": 1}}, "rev-vdW-DF2 against r²SCAN+rVV10": {"on_each_member's_sign": {"agree": 4, "disagree": 0}, "on_each_pair's_order": {"agree": 5, "disagree": 0, "too_close_to_tell": 1}, "mean_difference": 0.03, "mean_absolute_difference_as_percent_of_the_mean_size": 10.5, "mean_absolute_difference_in_changes_between_members_as_percent_of_their_mean_size": 14.7}, "RPBE-D3 against r²SCAN+rVV10": {"on_each_member's_sign": {"agree": 4, "disagree": 0}, "on_each_pair's_order": {"agree": 5, "disagree": 0, "too_close_to_tell": 1}, "mean_difference": -0.0275, "mean_absolute_difference_as_percent_of_the_mean_size": 9.6, "mean_absolute_difference_in_changes_between_members_as_percent_of_their_mean_size": 13.2}, "HSE06-D3 against r²SCAN+rVV10": {"on_each_member's_sign": {"agree": 4, "disagree": 0}, "on_each_pair's_order": {"agree": 5, "disagree": 0, "too_close_to_tell": 1}, "mean_difference": -0.0675, "mean_absolute_difference_as_percent_of_the_mean_size": 23.7, "mean_absolute_difference_in_changes_between_members_as_percent_of_their_mean_size": 36.8}, "ωB97M-V against r²SCAN+rVV10": {"on_each_member's_sign": {"agree": 4, "disagree": 0}, "on_each_pair's_order": {"agree": 5, "disagree": 0, "too_close_to_tell": 1}, "mean_difference": -0.0325, "mean_absolute_difference_as_percent_of_the_mean_size": 11.4, "mean_absolute_difference_in_changes_between_members_as_percent_of_their_mean_size": 13.2}}}]}